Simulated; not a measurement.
{"formula": "TiTe2", "space_group": "R-3m", "property": "phonon spectrum", "method": {"name": "harmonic phonons by finite displacements in r²SCAN+rVV10", "program": "Our DFT code for the forces and phonopy 4.13 for the interpolation, with our own scripts for the force constants and sums", "known_error": "In our tests of r²SCAN, 11 of 136 crystals with a measured structure had an imaginary mode, and in 7 crystals whose lowest mode was at 20i to 73i cm⁻¹, VASP's lay within 9 cm⁻¹ of it."}, "notes": ["The force constants are from frozen waves at 4 distinct wavevectors, on a superlattice that is at least 7 Å across. The softest waves were calculated again with more k-points.", "The electrons are smeared by 0.15 eV, which weakens any anomaly that comes from the Fermi surface.", "The zone's boundary is listed only where a wave doubles the cell.", "In a metal an imaginary mode can depend on the functional: in our test on a compound without moments, one of about 70i cm⁻¹ in r²SCAN was a real 75 in PBEsol.", "The k-points can move a metal's low modes far: in our tests a denser mesh raised one by half in one metal, and made a large imaginary one real in another.", "The dispersion's lines are in the reciprocal axes of the conventional cell, and run from Γ up to the wave that doubles the primitive cell. A point with * is interpolated, which is least sure for the lowest branches, and can make a real mode imaginary. On a superlattice under 10 Å across, a low mode with * can be off by half or more, as one was in our test of HfVGe.", "A negative frequency is an imaginary one.", "Wavevectors q are in the reciprocal axes of the conventional cell.", "The values leave out spin–orbit coupling."], "caution": "Some of these results are doubtful; see the notes after them.", "structure": {"cell": {"a": 3.765, "c": 22.284}, "sites": [["Ti", "3a", 0, 0, 0], ["Te", "6c", 0, 0, 0.4101]], "relaxed_in": "r²SCAN+rVV10", "starting_structure": "a guess, made by putting other elements into another crystal's structure, and relaxing or resizing it with learned potentials"}, "values": {"has_imaginary_modes": true, "most_imaginary_frequency_cm-1": -15, "most_imaginary_at": "q = (0, 0, 3/2)", "highest_frequency_cm-1": 275, "optical_frequencies_at_gamma_cm-1": [98, 98, 144, 165, 165, 265], "frequencies_at_zone_boundary_cm-1": {"q = (0, 0, 3/2)": [-15, -15, 34, 99, 99, 139, 166, 166, 275], "q = (0, 1/2, 1)": [80, 84, 95, 100, 105, 126, 140, 201, 258], "q = (1/2, 0, 1/2)": [83, 83, 94, 105, 106, 118, 140, 200, 266]}, "dispersion_cm-1": {"(ζ, 0, 0)": {"ζ = 0": [0, 0, 0, 98, 98, 144, 165, 165, 265], "ζ = 3/8*": [71, 82, 95, 106, 113, 119, 133, 208, 254], "ζ = 3/4*": [55, 65, 94, 95, 116, 123, 136, 209, 250], "ζ = 1*": [-13, -13, 29, 99, 99, 140, 166, 166, 272], "ζ = 9/8*": [35, 37, 53, 97, 105, 131, 159, 182, 265], "ζ = 3/2": [80, 84, 95, 100, 105, 126, 140, 201, 258]}, "(ζ, ζ, 0)": {"ζ = 0": [0, 0, 0, 98, 98, 144, 165, 165, 265], "ζ = 1/6*": [55, 82, 95, 100, 112, 122, 140, 220, 235], "ζ = 1/4*": [76, 98, 101, 102, 108, 126, 158, 215, 230], "ζ = 1/3*": [86, 91, 98, 117, 117, 117, 200, 204, 205], "ζ = 1/2": [80, 84, 95, 100, 105, 126, 140, 201, 258]}, "(0, 0, ζ)": {"ζ = 0": [0, 0, 0, 98, 98, 144, 165, 165, 265], "ζ = 3/8*": [-6, -6, 13, 99, 99, 143, 165, 165, 266], "ζ = 3/4*": [-11, -11, 24, 99, 99, 141, 165, 165, 270], "ζ = 9/8*": [-14, -14, 31, 99, 99, 139, 166, 166, 273], "ζ = 3/2": [-15, -15, 34, 99, 99, 139, 166, 166, 275]}}, "density_of_states": {"bin_width_cm-1": 20, "percent_of_modes": [0, 2, 4, 8, 23, 19, 15, 5, 2, 2, 9, 3, 7, 1], "percent_imaginary": 0.1}, "mean_frequency_cm-1": null, "zero_point_energy_meV_per_atom": null, "vibrational_entropy_J_per_K_mol_atoms": null, "isochoric_heat_capacity_J_per_K_mol_atoms": null}, "ground_state": {"method": "r²SCAN+rVV10", "program": "our DFT code", "energy_above_hull_meV_per_atom": 39, "magnetic_order": "none"}, "notes_on_the_results": {"notes": ["There are imaginary modes at 1 of the 4 wavevectors that were calculated. The lowest calculated mode is 15i cm⁻¹ at q = (0, 0, 3/2). It has 84% of its kinetic energy on Te and 16% on Ti, and moves the atoms mostly perpendicular to c. So the crystal, as calculated, would probably distort at 0 K, unless zero-point motion prevents it. Heat can make such a structure stable, which harmonic phonons can't show.", "The sums over the modes don't count as values, since they need every mode to be real. With every imaginary mode taken as a real one of the same size, the sums over the zone give a mean frequency of 130 cm⁻¹, a zero-point energy of 24.2 meV per atom, and at 298 K an entropy of 39.6 and a heat capacity of 24.0 J/(K·mol of atoms).", "The remaining notes are on the crystal's structure and ground state.", "The crystal's relaxation moved far from the starting structure.", "The crystal lies 39 meV per atom above another structure of this formula, in space group P-3m1."]}, "run_times": {"this_property": ["Our DFT code, r²SCAN+rVV10 single point, 2 runs (3 atoms): 23 s (3,200 k-points) and 26 s (1,936 k-points) on 4 vCPUs (AMD EPYC).", "Our DFT code, r²SCAN+rVV10 single point, 17 runs: from 21 s (3 atoms, 1,936 k-points) to 62 s (6 atoms, 1,600 k-points) on 16 vCPUs (AMD EPYC), summing to 12 min.", "phonopy, phonon spectrum and thermal properties from given force constants (3 atoms): 2 s on 4 vCPUs (AMD EPYC).", "phonopy, phonon density of states from given force constants (3 atoms): 2 s on 4 vCPUs (AMD EPYC).", "phonopy, phonon dispersion from given force constants (3 atoms): 2 s on 4 vCPUs (AMD EPYC).", "Together these used 3.2 vCPU-hours."]}}